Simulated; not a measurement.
{"series": "On α-AlF₃(01-12) at its sixfold site, one Al atom takes one NH₃ after another", "what_changes": "their number", "about": "These values are gathered from the members' own records, and the series may have further members that aren't given here. A pair of members is compared in the methods that have both. The methods disagree on it if two put it in opposite orders, each by more than any stated margin, and it's otherwise too close to tell if one is within that margin. Signs are counted likewise. A percentage is null where the mean size is within the margin. Agreement between methods doesn't show that they're right.", "quantities": [{"quantity": "the energy to take up the last ligand, in eV", "methods_and_checks": ["A model of a step in thermal atomic layer etching. Materials and reagents are varied systematically, so this pair needn't be a known or workable etch. Each value is the energy of its equation's right side less the left, so a large positive one is a very unfavourable step. What isn't in square brackets is a gas. Each gas is the one written molecule, though some would condense or form dimers, as those of Al and Ga do strongly. Plane-wave PAW DFT, with no zero-point terms. Learned potentials proposed the structures, r²SCAN+rVV10 converged them, and any other method is a single point on those. RPBE has no dispersion term, so can put a state that dispersion binds, as it does a large adsorbed molecule, far too high. This sort of step hasn't been checked against measurements on surfaces. With two or more ligands on the atom, one search alone can miss a far lower form. "], "members": [{"member": "1", "note": "[surface] + NH₃ → [Al with 1 NH₃]. With 1 NH₃, 1 of the surface's own F has gone to a new site, and that state's energy includes this, on which the methods can differ much. By a learned potential, the surface with 1 NH₃ on its Al atom is metastable by about 0.7 eV.", "r²SCAN+rVV10": -1.89, "HSE06-D3(BJ)": -1.78, "rev-vdW-DF2": -1.72, "RPBE": -1.16, "ωB97M-V": -1.81}, {"member": "2", "note": "[Al with 1 NH₃] + NH₃ → [Al with 2 NH₃]. With 1 NH₃, 1 of the surface's own F has gone to a new site, and that state's energy includes this, on which the methods can differ much. With 2 NH₃, the Al atom has moved 2.7 Å from its site, and is already partly removed. By a learned potential, the surface with 2 NH₃ on its Al atom is metastable by about 2.8 eV.", "r²SCAN+rVV10": -0.33, "HSE06-D3(BJ)": -0.36, "rev-vdW-DF2": -0.39, "RPBE": -0.43, "ωB97M-V": -0.31}], "agreement": {"margin": 0.03, "all methods but RPBE": {"on_each_member's_sign": {"agree": 2, "disagree": 0}, "on_each_pair's_order": {"agree": 1, "disagree": 0}}, "all methods": {"on_each_member's_sign": {"agree": 2, "disagree": 0}, "on_each_pair's_order": {"agree": 1, "disagree": 0}}, "HSE06-D3(BJ) against r²SCAN+rVV10": {"on_each_member's_sign": {"agree": 2, "disagree": 0}, "on_each_pair's_order": {"agree": 1, "disagree": 0}, "mean_difference": 0.04, "mean_absolute_difference_as_percent_of_the_mean_size": 6.3, "mean_absolute_difference_in_changes_between_members_as_percent_of_their_mean_size": 9.0}, "rev-vdW-DF2 against r²SCAN+rVV10": {"on_each_member's_sign": {"agree": 2, "disagree": 0}, "on_each_pair's_order": {"agree": 1, "disagree": 0}, "mean_difference": 0.055, "mean_absolute_difference_as_percent_of_the_mean_size": 10.4, "mean_absolute_difference_in_changes_between_members_as_percent_of_their_mean_size": 14.7}, "ωB97M-V against r²SCAN+rVV10": {"on_each_member's_sign": {"agree": 2, "disagree": 0}, "on_each_pair's_order": {"agree": 1, "disagree": 0}, "mean_difference": 0.05, "mean_absolute_difference_as_percent_of_the_mean_size": 4.5, "mean_absolute_difference_in_changes_between_members_as_percent_of_their_mean_size": 3.8}, "RPBE against r²SCAN+rVV10": {"on_each_member's_sign": {"agree": 2, "disagree": 0}, "on_each_pair's_order": {"agree": 1, "disagree": 0}, "mean_difference": 0.315, "mean_absolute_difference_as_percent_of_the_mean_size": 37.4, "mean_absolute_difference_in_changes_between_members_as_percent_of_their_mean_size": 53.2}}}, {"quantity": "the energy for the atom to leave with its ligands, in eV", "methods_and_checks": ["A model of a step in thermal atomic layer etching. Materials and reagents are varied systematically, so this pair needn't be a known or workable etch. Each value is the energy of its equation's right side less the left, so a large positive one is a very unfavourable step. What isn't in square brackets is a gas. Each gas is the one written molecule, though some would condense or form dimers, as those of Al and Ga do strongly. Plane-wave PAW DFT, with no zero-point terms. Learned potentials proposed the structures, r²SCAN+rVV10 converged them, and any other method is a single point on those. RPBE has no dispersion term, so can put a state that dispersion binds, as it does a large adsorbed molecule, far too high. This sort of step hasn't been checked against measurements on surfaces. With two or more ligands on the atom, one search alone can miss a far lower form. "], "members": [{"member": "1", "note": "[Al with 1 NH₃] → [vacancy] + AlF₃(NH₃). With 1 NH₃, 1 of the surface's own F has gone to a new site, and that state's energy includes this, on which the methods can differ much. By a learned potential, the surface with 1 NH₃ on its Al atom is metastable by about 0.7 eV. In r²SCAN+rVV10 the vacancy can heal by 0.8 eV.", "r²SCAN+rVV10": 5.78, "HSE06-D3(BJ)": 5.27, "rev-vdW-DF2": 4.83, "RPBE": 2.99, "ωB97M-V": 5.54}, {"member": "2", "note": "[Al with 2 NH₃] → [vacancy] + AlF₃(NH₃)₂. With 2 NH₃, the Al atom has moved 2.7 Å from its site, and is already partly removed. By a learned potential, the surface with 2 NH₃ on its Al atom is metastable by about 2.8 eV. In r²SCAN+rVV10 the vacancy can heal by 0.8 eV.", "r²SCAN+rVV10": 5.13, "HSE06-D3(BJ)": 4.73, "rev-vdW-DF2": 4.38, "RPBE": 2.81, "ωB97M-V": 4.94}], "agreement": {"margin": 0.03, "all methods but RPBE": {"on_each_member's_sign": {"agree": 2, "disagree": 0}, "on_each_pair's_order": {"agree": 1, "disagree": 0}}, "all methods": {"on_each_member's_sign": {"agree": 2, "disagree": 0}, "on_each_pair's_order": {"agree": 1, "disagree": 0}}, "HSE06-D3(BJ) against r²SCAN+rVV10": {"on_each_member's_sign": {"agree": 2, "disagree": 0}, "on_each_pair's_order": {"agree": 1, "disagree": 0}, "mean_difference": -0.455, "mean_absolute_difference_as_percent_of_the_mean_size": 8.3, "mean_absolute_difference_in_changes_between_members_as_percent_of_their_mean_size": 16.9}, "rev-vdW-DF2 against r²SCAN+rVV10": {"on_each_member's_sign": {"agree": 2, "disagree": 0}, "on_each_pair's_order": {"agree": 1, "disagree": 0}, "mean_difference": -0.85, "mean_absolute_difference_as_percent_of_the_mean_size": 15.6, "mean_absolute_difference_in_changes_between_members_as_percent_of_their_mean_size": 30.8}, "ωB97M-V against r²SCAN+rVV10": {"on_each_member's_sign": {"agree": 2, "disagree": 0}, "on_each_pair's_order": {"agree": 1, "disagree": 0}, "mean_difference": -0.215, "mean_absolute_difference_as_percent_of_the_mean_size": 3.9, "mean_absolute_difference_in_changes_between_members_as_percent_of_their_mean_size": 7.7}, "RPBE against r²SCAN+rVV10": {"on_each_member's_sign": {"agree": 2, "disagree": 0}, "on_each_pair's_order": {"agree": 1, "disagree": 0}, "mean_difference": -2.55, "mean_absolute_difference_as_percent_of_the_mean_size": 46.8, "mean_absolute_difference_in_changes_between_members_as_percent_of_their_mean_size": 72.3}}}, {"quantity": "the energy of the whole removal from this site, in eV", "methods_and_checks": ["A model of a step in thermal atomic layer etching. Materials and reagents are varied systematically, so this pair needn't be a known or workable etch. Each value is the energy of its equation's right side less the left, so a large positive one is a very unfavourable step. What isn't in square brackets is a gas. Each gas is the one written molecule, though some would condense or form dimers, as those of Al and Ga do strongly. Plane-wave PAW DFT, with no zero-point terms. Learned potentials proposed the structures, r²SCAN+rVV10 converged them, and any other method is a single point on those. RPBE has no dispersion term, so can put a state that dispersion binds, as it does a large adsorbed molecule, far too high. This sort of step hasn't been checked against measurements on surfaces. With two or more ligands on the atom, one search alone can miss a far lower form. "], "members": [{"member": "1", "note": "[surface] + NH₃ → [vacancy] + AlF₃(NH₃). In r²SCAN+rVV10 the vacancy can heal by 0.8 eV.", "r²SCAN+rVV10": 3.89, "HSE06-D3(BJ)": 3.48, "rev-vdW-DF2": 3.11, "RPBE": 1.83, "ωB97M-V": 3.73}, {"member": "2", "note": "[surface] + 2 NH₃ → [vacancy] + AlF₃(NH₃)₂. In r²SCAN+rVV10 the vacancy can heal by 0.8 eV.", "r²SCAN+rVV10": 2.92, "HSE06-D3(BJ)": 2.58, "rev-vdW-DF2": 2.26, "RPBE": 1.21, "ωB97M-V": 2.81}], "agreement": {"margin": 0.03, "all methods but RPBE": {"on_each_member's_sign": {"agree": 2, "disagree": 0}, "on_each_pair's_order": {"agree": 1, "disagree": 0}}, "all methods": {"on_each_member's_sign": {"agree": 2, "disagree": 0}, "on_each_pair's_order": {"agree": 1, "disagree": 0}}, "HSE06-D3(BJ) against r²SCAN+rVV10": {"on_each_member's_sign": {"agree": 2, "disagree": 0}, "on_each_pair's_order": {"agree": 1, "disagree": 0}, "mean_difference": -0.375, "mean_absolute_difference_as_percent_of_the_mean_size": 11.0, "mean_absolute_difference_in_changes_between_members_as_percent_of_their_mean_size": 7.2}, "rev-vdW-DF2 against r²SCAN+rVV10": {"on_each_member's_sign": {"agree": 2, "disagree": 0}, "on_each_pair's_order": {"agree": 1, "disagree": 0}, "mean_difference": -0.72, "mean_absolute_difference_as_percent_of_the_mean_size": 21.1, "mean_absolute_difference_in_changes_between_members_as_percent_of_their_mean_size": 12.4}, "ωB97M-V against r²SCAN+rVV10": {"on_each_member's_sign": {"agree": 2, "disagree": 0}, "on_each_pair's_order": {"agree": 1, "disagree": 0}, "mean_difference": -0.135, "mean_absolute_difference_as_percent_of_the_mean_size": 4.0, "mean_absolute_difference_in_changes_between_members_as_percent_of_their_mean_size": 5.2}, "RPBE against r²SCAN+rVV10": {"on_each_member's_sign": {"agree": 2, "disagree": 0}, "on_each_pair's_order": {"agree": 1, "disagree": 0}, "mean_difference": -1.89, "mean_absolute_difference_as_percent_of_the_mean_size": 55.4, "mean_absolute_difference_in_changes_between_members_as_percent_of_their_mean_size": 36.1}}}, {"quantity": "the energy of the whole removal from the bulk crystal, in eV", "methods_and_checks": ["A model of a step in thermal atomic layer etching. Materials and reagents are varied systematically, so this pair needn't be a known or workable etch. Each value is the energy of its equation's right side less the left, so a large positive one is a very unfavourable step. What isn't in square brackets is a gas. Each gas is the one written molecule, though some would condense or form dimers, as those of Al and Ga do strongly. Plane-wave PAW DFT, with no zero-point terms. Learned potentials proposed the structures, r²SCAN+rVV10 converged them, and any other method is a single point on those. RPBE has no dispersion term, so can put a state that dispersion binds, as it does a large adsorbed molecule, far too high. This sort of step hasn't been checked against measurements on surfaces. With two or more ligands on the atom, one search alone can miss a far lower form. "], "members": [{"member": "1", "note": "[Al's share of the crystal] + NH₃ → AlF₃(NH₃).", "r²SCAN+rVV10": 1.56, "HSE06-D3(BJ)": 1.32, "rev-vdW-DF2": 1.13, "RPBE": 0.32, "ωB97M-V": 1.46}, {"member": "2", "note": "[Al's share of the crystal] + 2 NH₃ → AlF₃(NH₃)₂.", "r²SCAN+rVV10": 0.59, "HSE06-D3(BJ)": 0.42, "rev-vdW-DF2": 0.28, "RPBE": -0.3, "ωB97M-V": 0.54}], "agreement": {"margin": 0.03, "all methods but RPBE": {"on_each_member's_sign": {"agree": 2, "disagree": 0}, "on_each_pair's_order": {"agree": 1, "disagree": 0}}, "all methods": {"on_each_member's_sign": {"agree": 1, "disagree": 1}, "on_each_pair's_order": {"agree": 1, "disagree": 0}}, "HSE06-D3(BJ) against r²SCAN+rVV10": {"on_each_member's_sign": {"agree": 2, "disagree": 0}, "on_each_pair's_order": {"agree": 1, "disagree": 0}, "mean_difference": -0.205, "mean_absolute_difference_as_percent_of_the_mean_size": 19.1, "mean_absolute_difference_in_changes_between_members_as_percent_of_their_mean_size": 7.2}, "rev-vdW-DF2 against r²SCAN+rVV10": {"on_each_member's_sign": {"agree": 2, "disagree": 0}, "on_each_pair's_order": {"agree": 1, "disagree": 0}, "mean_difference": -0.37, "mean_absolute_difference_as_percent_of_the_mean_size": 34.4, "mean_absolute_difference_in_changes_between_members_as_percent_of_their_mean_size": 12.4}, "ωB97M-V against r²SCAN+rVV10": {"on_each_member's_sign": {"agree": 2, "disagree": 0}, "on_each_pair's_order": {"agree": 1, "disagree": 0}, "mean_difference": -0.075, "mean_absolute_difference_as_percent_of_the_mean_size": 7.0, "mean_absolute_difference_in_changes_between_members_as_percent_of_their_mean_size": 5.2}, "RPBE against r²SCAN+rVV10": {"on_each_member's_sign": {"agree": 1, "disagree": 1}, "on_each_pair's_order": {"agree": 1, "disagree": 0}, "mean_difference": -1.06, "mean_absolute_difference_as_percent_of_the_mean_size": 99.1, "mean_absolute_difference_in_changes_between_members_as_percent_of_their_mean_size": 36.1}}}]}